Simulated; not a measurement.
{"material": "Pbcm PbO(100) on P4₂/mnm MgF₂(101)", "family": "junctions of semiconductors and insulators", "design": {"substrate": "MgF2", "film": "PbO", "fit": 1}, "method": "One abrupt interface between two stoichiometric slabs in vacuum, at 0 K, with the film strained to the substrate. Indices are on the axes of each space group's standard setting. Each crystal was relaxed beforehand in r²SCAN+rVV10 in VASP. The learned potential PET-MAD ranked its faces and endings, and with D3 chose the arrangement, and but for magnetic metals and some other magnets set the film's thinning and inner displacements and each slab's far face, which DFT holds as they are. r²SCAN+rVV10 in our DFT code (PAW, 480 eV, dipole correction) relaxed up to 6 Å on each side of the interface, and the same atoms of each slab alone, for up to three pairs of endings. The values are those of the pair with the highest work of separation less the cost of its two cuts, which is the potential's less what the bare slabs gain in DFT. Band edges are those of the unstrained bulk crystals in HSE06, plus any spin–orbit shift from r²SCAN in VASP, lined up by the atoms' potentials in each slab's middle, and followed to the interface along any field there.", "check_against_measurements": {"summary": "The valence offsets were compared with published measurements on 103 pairs, whatever face was measured, and the conduction offsets on 40, many of them derived from measured gaps. They were 0.91 and 0.93 eV off (root mean square). Half of the valence offsets were within 0.38 eV, but 19 missed by over 1 eV, and the worst by 3.9 eV. Sorted afterwards, those with a face that is said to be made neutral by a partly filled plane, or with a warning of a field, did no better than predicting no change, and those with a gap of over 6 eV were about 1.2 eV off. The work and the dipole are unchecked. About a fifth of the library was added after this comparison: most of its magnets, ordered alloys and semimetals, every crystal of over 24 atoms, and those with Pr, Nd or a noble gas.", "properties": {"valence offset": {"bar": "missed, with a mean error in a change of 0.92 eV, against a bar of 0.35 and 1.76 for predicting no change", "least_change_taken_as_resolved": "0.95 eV"}, "conduction offset": {"bar": "missed, with a mean error in a change of 0.70 eV, against a bar of 0.35 and 1.42 for predicting no change", "least_change_taken_as_resolved": "0.95 eV"}}}, "warnings": ["Nothing tests how far the two crystals would react in time, or whether this interface could be grown. Other faces, endings or oxygen contents can give very different values."], "substrate": {"formula": "MgF2", "space_group": "P4_2/mnm", "lattice_lengths_A": [4.586, 4.586, 3.027], "face": "(101)", "cells_in_the_ending": 1, "outer_planes_before_relaxing": "F₂, Mg₂ at 0.8 Å, F₂ at 1.5 Å, F₂ at 2.5 Å", "on_the_relaxed_bare_face": "each element's outermost atom lies at a depth of 0.0 Å for F and 0.8 Å for Mg", "hse06_gap_eV": 9.63, "r2scan_rvv10_gap_without_spin_orbit_coupling_eV": 8.14, "spin_orbit_coupling_included": false, "bare_ionisation_energy_eV": 10.64, "bare_electron_affinity_eV": 1.01}, "film": {"formula": "PbO", "space_group": "Pbcm", "lattice_lengths_A": [5.915, 5.502, 4.724], "face": "(100)", "cells_in_the_ending": 1, "outer_planes_before_relaxing": "Pb₂, O₂ at 0.6 Å, O₂ at 2.2 Å, Pb₂ at 2.7 Å", "on_the_relaxed_bare_face": "each element's outermost atom lies at a depth of 0.0 Å for Pb and 0.6 Å for O", "note": "The lattice lengths are the unstrained crystal's, and the bare levels the strained film's.", "hse06_gap_eV": 2.9, "r2scan_rvv10_gap_without_spin_orbit_coupling_eV": 2.45, "spin_orbit_coupling_included": true, "bare_ionisation_energy_eV": 5.4, "bare_electron_affinity_eV": 2.5}, "fit": "1 cell of PbO(100) on 1 of MgF₂(101), with [001] along [010], in 25.2 Å² and 80 atoms; the film is strained by −0.1% and −2.9% in the plane and +1.3% along its normal", "values": {"valence_offset_eV": 4.73, "conduction_offset_eV": -2.0, "work_of_separation_J_per_m2": 0.28, "shortest_distance_across_A": 3.2, "interface_dipole_eV": -0.51, "alignment": "straddling (type I), with the lower conduction edge in PbO and the higher valence edge in PbO"}, "standard_errors": {}, "definitions": {"valence_offset_eV": "The film's valence edge less the substrate's.", "conduction_offset_eV": "The film's conduction edge less the substrate's.", "work_of_separation_J_per_m2": "The energy to part the interface into two relaxed slabs, with the film still strained.", "shortest_distance_across_A": "The shortest distance between an atom of the substrate and one of the film.", "interface_dipole_eV": "How far joining raises the film's levels against the substrate's, from where a common vacuum level puts them."}, "search": ["the learned potential PET-MAD, with D3's dispersion, relaxed 32 placings, and has a work of separation of 0.33 J/m² for this one", "MgF₂ ends, before relaxing and in one cell of its face, in F₂, Mg₂ at 0.8 Å, F₂ at 1.5 Å, F₂ at 2.5 Å", "PbO ends, before relaxing and in one cell of its face, in Pb₂, O₂ at 0.6 Å, O₂ at 2.2 Å, Pb₂ at 2.7 Å"], "other_endings": [], "bonding": "shortest distance across 3.20 Å (Pb–F, the film's atom first); contacts within 1.17 times their covalent radii and 0.7 Å of both atoms' shortest: none", "structure": {"cell_A": [[4.586, 0.0, 0.0], [0.0, 5.495, 0.0], [0.0, 0.0, 56.0]], "symbols": "F F Mg Mg F F F F Mg Mg F F F F Mg Mg F F F F Mg Mg F F F F Mg Mg F F F F Mg Mg F F F F Mg Mg F F F F Mg Mg F F Pb Pb O O O O Pb Pb Pb Pb O O O O Pb Pb Pb Pb O O O O Pb Pb Pb Pb O O O O Pb Pb", "substrate_atoms": 48, "positions_from_the_learned_potential_A": [[1.38, 5.0, 6.64], [0.91, 2.26, 6.64], [0.13, 0.72, 7.43], [2.16, 3.47, 7.42], [3.19, 1.84, 8.09], [3.69, 4.58, 8.09], [1.39, 3.35, 9.22], [0.9, 0.6, 9.22], [4.57, 4.5, 9.93], [2.31, 1.75, 9.93], [3.19, 0.16, 10.69], [3.69, 2.9, 10.69], [1.39, 1.68, 11.7], [0.9, 4.43, 11.7], [0.0, 2.84, 12.47], [2.29, 0.09, 12.47], [3.2, 4.0, 13.23], [3.68, 1.25, 13.23], [1.39, 0.01, 14.23], [0.9, 2.76, 14.23], [0.0, 1.17, 14.99], [2.29, 3.92, 14.99], [3.2, 2.33, 15.76], [3.68, 5.08, 15.76], [1.39, 3.84, 16.75], [0.9, 1.1, 16.75], [0.0, 5.0, 17.52], [2.29, 2.25, 17.52], [3.2, 0.66, 18.28], [3.68, 3.41, 18.28], [1.39, 2.18, 19.28], [0.9, 4.92, 19.28], [0.0, 3.33, 20.04], [2.29, 0.59, 20.04], [3.19, 4.48, 20.82], [3.69, 1.74, 20.82], [1.41, 0.53, 21.84], [0.89, 3.28, 21.84], [0.02, 1.67, 22.58], [2.28, 4.42, 22.58], [3.19, 2.82, 23.31], [3.69, 0.07, 23.3], [1.41, 4.34, 24.44], [0.88, 1.6, 24.44], [4.47, 5.44, 25.08], [2.42, 2.69, 25.08], [3.18, 1.14, 25.85], [3.7, 3.9, 25.89], [0.05, 2.92, 49.36], [2.35, 0.25, 49.36], [0.06, 0.73, 48.76], [2.35, 2.44, 48.77], [2.35, 5.18, 47.2], [0.05, 3.49, 47.2], [2.35, 3.0, 46.6], [0.05, 0.17, 46.6], [0.05, 2.94, 43.36], [2.34, 0.29, 43.36], [0.05, 0.76, 42.75], [2.34, 2.46, 42.75], [2.34, 5.21, 41.2], [0.05, 3.51, 41.19], [2.34, 3.04, 40.59], [0.05, 0.19, 40.58], [0.05, 2.94, 37.36], [2.34, 0.29, 37.37], [0.05, 0.76, 36.76], [2.34, 2.46, 36.76], [2.34, 5.21, 35.2], [0.05, 3.51, 35.2], [2.34, 3.04, 34.59], [0.05, 0.19, 34.59], [0.05, 2.78, 31.36], [2.35, 0.11, 31.34], [0.05, 0.59, 30.74], [2.35, 2.3, 30.76], [2.36, 5.05, 29.2], [0.04, 3.34, 29.21], [2.35, 2.86, 28.6], [0.05, 0.02, 28.58]], "relaxed_positions_A": [[1.38, 5.0, 6.64], [0.91, 2.26, 6.64], [0.13, 0.72, 7.43], [2.16, 3.47, 7.42], [3.19, 1.84, 8.09], [3.69, 4.58, 8.09], [1.39, 3.35, 9.22], [0.9, 0.6, 9.22], [4.57, 4.5, 9.93], [2.31, 1.75, 9.93], [3.19, 0.16, 10.69], [3.69, 2.9, 10.69], [1.39, 1.68, 11.7], [0.9, 4.43, 11.7], [0.0, 2.84, 12.47], [2.29, 0.09, 12.47], [3.2, 4.0, 13.23], [3.68, 1.25, 13.23], [1.39, 0.01, 14.23], [0.9, 2.76, 14.23], [0.0, 1.17, 14.99], [2.29, 3.92, 14.99], [3.2, 2.33, 15.76], [3.68, 5.08, 15.76], [1.39, 3.84, 16.75], [0.9, 1.1, 16.75], [0.0, 5.0, 17.52], [2.29, 2.25, 17.52], [3.2, 0.66, 18.28], [3.68, 3.41, 18.28], [1.39, 2.18, 19.28], [0.9, 4.92, 19.28], [0.0, 3.33, 20.04], [2.29, 0.59, 20.04], [3.18, 4.48, 20.81], [3.7, 1.73, 20.81], [1.41, 0.53, 21.83], [0.89, 3.28, 21.83], [0.02, 1.67, 22.59], [2.28, 4.42, 22.6], [3.17, 2.81, 23.3], [3.71, 0.05, 23.29], [1.42, 4.34, 24.43], [0.87, 1.6, 24.42], [4.48, 5.44, 25.1], [2.4, 2.69, 25.1], [3.15, 1.11, 25.81], [3.72, 3.87, 25.86], [0.06, 2.83, 49.34], [2.35, 0.16, 49.34], [0.06, 0.64, 48.75], [2.35, 2.35, 48.75], [2.35, 5.1, 47.18], [0.05, 3.4, 47.18], [2.35, 2.91, 46.58], [0.06, 0.08, 46.58], [0.05, 2.85, 43.34], [2.35, 0.2, 43.34], [0.06, 0.67, 42.74], [2.35, 2.37, 42.73], [2.35, 5.12, 41.18], [0.05, 3.42, 41.17], [2.35, 2.95, 40.57], [0.05, 0.1, 40.56], [0.05, 2.85, 37.34], [2.35, 0.2, 37.35], [0.06, 0.67, 36.74], [2.35, 2.37, 36.74], [2.35, 5.12, 35.18], [0.05, 3.42, 35.18], [2.35, 2.95, 34.57], [0.05, 0.1, 34.57], [0.05, 2.79, 31.34], [2.35, 0.14, 31.34], [0.05, 0.61, 30.72], [2.35, 2.32, 30.73], [2.36, 5.07, 29.19], [0.04, 3.36, 29.2], [2.35, 2.89, 28.58], [0.05, 0.03, 28.58]], "largest_force_eV_per_A": 0.076}, "run_times": ["structure search with the learned potential PET-MAD and D3 (80 atoms): 182 s on 16 vCPUs (AMD EPYC).", "r²SCAN+rVV10 potentials and edges of a bulk crystal in our DFT code, 2 runs (6 to 8 atoms): 3 s each on 16 vCPUs (AMD EPYC).", "HSE06 band edges of a bulk crystal in our DFT code, 2 runs (6 to 8 atoms): 5 s each on 16 vCPUs (AMD EPYC, Intel Xeon).", "r²SCAN+rVV10 relaxation of a slab in our DFT code, 3 runs (32 to 80 atoms): 54 to 214 s each on 16 vCPUs (Intel Xeon).", "r²SCAN+rVV10 single point of a slab in our DFT code, 3 runs (32 to 80 atoms): 24 to 99 s each on 16 vCPUs (Intel Xeon)."]}